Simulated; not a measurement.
{"material": "Pm-3m PrCd(110) on P-42₁m BaSe₃(100)", "family": "metals on semiconductors and insulators", "design": {"substrate": "BaSe3", "film": "PrCd", "fit": 1}, "method": "Our DFT code. r²SCAN+rVV10 with PAW at 480 eV and a dipole correction, on two stoichiometric slabs that meet at one interface, in vacuum. A metal's slab is about 12 Å thick, and another's about 18 to 22 Å, or less in the densest crystals. The learned potential PET-MAD, with D3, thins the strained film, relaxes each slab's far face, and searches the placings of a few stored endings. It moves a magnetic metal, and some other magnets, only as a whole, and those thin as a usual metal does. For up to three pairs of endings, DFT then relaxes up to 6 Å on each side of the interface, with the rest of the film rigid, and the same atoms of each slab alone. The values are those of the pair with the highest work of separation less the cost of its two cuts, which is the potential's less what the bare slabs gain in DFT. Band edges are the unstrained bulk crystals' in HSE06, plus spin–orbit shifts from r²SCAN in VASP where an element is as heavy as Cu (in a magnet, only with Se, Br, Te or I). They are lined up by the atoms' potentials in each slab's middle, and followed to the interface along any field there. Where a metal's carriers enter r²SCAN's own bands, they are read just behind the relaxed atoms. The crystals were relaxed once beforehand in VASP's r²SCAN+rVV10, and PET-MAD ranked their faces.", "check_against_measurements": {"summary": "The barriers were compared with published measurements on 249 pairs, whatever face was measured and with a pair's two barriers related by its measured gap, and were 0.45 eV off for electrons and 0.53 for holes (root mean square), with the largest misses on wide gaps. Their differences between two substrates under one metal beat predicting none, though for electrons only narrowly without the gaps of over 5 eV, but those between two metals on one substrate didn't: they were 0.44 eV off against 0.38, though 70% of those measured at 0.2 eV or more had the right sign. The works were compared with those of 62 pairs, mostly from liquid drops on ceramics or glass and then raised by 28% (the median by which the solid metals' calculated surface energies exceed their liquids' measured surface tensions), and were 0.76 J/m² too high on average, most of all on nitrides, SiC and diamond, and their differences were worse than predicting none (1.04 against 0.54 J/m²). The dipole is unchecked. Where two metals' barriers were calculated to differ by 0.65 eV or more, the measured difference was typically a third of that, so a ranking of metals is the calculation's, and may not hold in real contacts. The 25 electron barriers that were calculated at 0.6 eV or less, with 1.5 eV or more for holes, were 0.5 eV too low on average. About a fifth of the library was added after this comparison: most of its magnets, ordered alloys and semimetals, every crystal of over 24 atoms, and those with Pr, Nd or a noble gas. Eleven electron barriers with those metals, seven of them Cr's, were then 0.77 eV off, or 0.43 without Cr on BN, which was 2.2 eV too low. Three more were stopped unfinished.", "properties": {"electron barrier": {"bar": "missed, with an error in a change of substrate of 0.63 eV, against a bar of 0.40 and 1.31 for predicting no change", "least_change_taken_as_resolved": "0.65 eV"}, "hole barrier": {"bar": "missed, with an error in a change of substrate of 0.80 eV, against a bar of 0.40 and 1.71 for predicting no change", "least_change_taken_as_resolved": "0.8 eV"}}, "failed": {"a barrier's change between two metals on one substrate": "an error of 0.44 eV, against a bar of 0.40 and 0.38 for predicting no change", "work of separation": "an error in a change of 1.04 J/m², against a bar of 0.45 and 0.54 for predicting no change"}}, "known_limit": "Against measurements of liquid metals on crystals with a gap, this method's works of separation did worse than predicting no change. They are those of ideal, clean faces, and can be many times the measured ones, above all on diamond, SiC and nitrides.", "no_result": "In the learned potential PET-MAD the two crystals' atoms mix at once, so the search found no abrupt interface.", "run_times": ["r²SCAN+rVV10 potentials and edges of a bulk crystal in our DFT code (8 atoms): 6 s on 16 vCPUs (AMD EPYC).", "HSE06 band edges of a bulk crystal in our DFT code (8 atoms): 23 s on 16 vCPUs (AMD EPYC)."]}